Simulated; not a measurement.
{"material": "P-3m1 Sb₂Te(0001) on Pnma LaBO₃(011)", "family": "metals on semiconductors and insulators", "design": {"substrate": "LaBO3", "film": "Sb2Te", "fit": 1}, "method": "One abrupt interface between two stoichiometric slabs in vacuum, at 0 K, with the film strained to the substrate. Indices are on the axes of each space group's standard setting. Each crystal was relaxed beforehand in r²SCAN+rVV10 in VASP. The learned potential PET-MAD ranked its faces and endings, and with D3 chose the arrangement, and but for magnetic metals and some other magnets set the film's thinning and inner displacements and each slab's far face, which DFT holds as they are. r²SCAN+rVV10 in our DFT code (PAW, 480 eV, dipole correction) relaxed up to 6 Å on each side of the interface, and the same atoms of each slab alone, for up to three pairs of endings. The values are those of the pair with the highest work of separation less the cost of its two cuts, which is the potential's less what the bare slabs gain in DFT. Band edges are those of the unstrained bulk crystals in HSE06, plus any spin–orbit shift from r²SCAN in VASP, lined up by the atoms' potentials in each slab's middle, and followed to the interface along any field there.", "check_against_measurements": {"summary": "The barriers were compared with published measurements on 249 pairs, whatever face was measured and with a pair's two barriers related by its measured gap, and were 0.45 eV off for electrons and 0.53 for holes (root mean square), with the largest misses on wide gaps. Their differences between two substrates under one metal beat predicting none, though for electrons only narrowly without the gaps of over 5 eV, but those between two metals on one substrate didn't: they were 0.44 eV off against 0.38, though 70% of those measured at 0.2 eV or more had the right sign. The works were compared with those of 62 pairs, mostly from liquid drops on ceramics or glass and then raised by 28% (the median by which the solid metals' calculated surface energies exceed their liquids' measured surface tensions), and were 0.76 J/m² too high on average, most of all on nitrides, SiC and diamond, and their differences were worse than predicting none (1.04 against 0.54 J/m²). The dipole is unchecked. Where two metals' barriers were calculated to differ by 0.65 eV or more, the measured difference was typically a third of that, so a ranking of metals is the calculation's, and may not hold in real contacts. The 25 electron barriers that were calculated at 0.6 eV or less, with 1.5 eV or more for holes, were 0.5 eV too low on average. About a fifth of the library was added after this comparison: most of its magnets, ordered alloys and semimetals, every crystal of over 24 atoms, and those with Pr, Nd or a noble gas. Eleven electron barriers with those metals, seven of them Cr's, were then 0.77 eV off, or 0.43 without Cr on BN, which was 2.2 eV too low. Three more were stopped unfinished.", "properties": {"electron barrier": {"bar": "missed, with an error in a change of substrate of 0.63 eV, against a bar of 0.40 and 1.31 for predicting no change", "least_change_taken_as_resolved": "0.65 eV"}, "hole barrier": {"bar": "missed, with an error in a change of substrate of 0.80 eV, against a bar of 0.40 and 1.71 for predicting no change", "least_change_taken_as_resolved": "0.8 eV"}}, "failed": {"a barrier's change between two metals on one substrate": "an error of 0.44 eV, against a bar of 0.40 and 0.38 for predicting no change", "work of separation": "an error in a change of 1.04 J/m², against a bar of 0.45 and 0.54 for predicting no change"}}, "known_limit": "Against measurements of liquid metals on crystals with a gap, this method's works of separation did worse than predicting no change. They are those of ideal, clean faces, and can be many times the measured ones, above all on diamond, SiC and nitrides.", "warnings": ["Nothing tests how far the two crystals would react in time, or whether this interface could be grown. Other faces, endings or oxygen contents can give very different values."], "caution": "Some of these results are doubtful; see the notes after them.", "substrate": {"formula": "LaBO3", "space_group": "Pnma", "lattice_lengths_A": [5.806, 5.108, 8.235], "face": "(011)", "cells_in_the_ending": 1, "outer_planes_before_relaxing": "La₂O₂, O₄ at 0.7 Å, B₄ at 1.5 Å, O₄ at 2.2 Å", "on_the_relaxed_bare_face": "each element's outermost atom lies at a depth of 0.0 Å for O, 0.2 Å for La and 1.3 Å for B", "hse06_gap_eV": 6.73, "r2scan_rvv10_gap_without_spin_orbit_coupling_eV": 5.33, "spin_orbit_coupling_included": true, "bare_ionisation_energy_eV": 5.91, "bare_electron_affinity_eV": -0.82}, "film": {"formula": "Sb2Te", "space_group": "P-3m1", "lattice_lengths_A": [4.316, 4.316, 17.768], "face": "(0001)", "cells_in_the_ending": 1, "outer_planes_before_relaxing": "Te, Sb at 1.7 Å", "on_the_relaxed_bare_face": "each element's outermost atom lies at a depth of 0.0 Å for Te and 1.7 Å for Sb", "note": "The lattice lengths are the unstrained crystal's, and the bare levels the strained film's.", "bare_work_function_eV": 4.44}, "fit": "7 cells of Sb₂Te(0001) on 2 of LaBO₃(011), with [1-540] along [11-1], in 112.5 Å² and 263 atoms; the film is strained by +1.7% and −2.0% in the plane and +0.5% along its normal", "values": {"electron_barrier_eV": 4.81, "hole_barrier_eV": 1.93, "work_of_separation_J_per_m2": 0.31, "shortest_distance_across_A": 3.07, "interface_dipole_eV": 0.46}, "standard_errors": {"work_of_separation_J_per_m2": 0.01, "electron_barrier_eV": 0.08, "hole_barrier_eV": 0.08, "interface_dipole_eV": 0.06, "shortest_distance_across_A": 0.04}, "definitions": {"electron_barrier_eV": "The substrate's conduction edge less the Fermi level.", "hole_barrier_eV": "The Fermi level less the substrate's valence edge.", "work_of_separation_J_per_m2": "The energy to part the interface into two relaxed slabs, with the film still strained.", "shortest_distance_across_A": "The shortest distance between an atom of the substrate and one of the film.", "interface_dipole_eV": "How far joining raises the film's levels against the substrate's, from where a common vacuum level puts them.", "standard_errors": "Rough allowances for tied endings, a field in a slab, charge in r²SCAN's bands or a semimetal's gap on the k-mesh. They aren't statistical, and leave out the method's own error."}, "search": ["the learned potential PET-MAD, with D3's dispersion, relaxed 32 placings of 2 pairs of endings, and has a work of separation of 0.38 J/m² for this one", "LaBO₃ ends, before relaxing and in one cell of its face, in La₂O₂, O₄ at 0.7 Å, B₄ at 1.5 Å, O₄ at 2.2 Å", "Sb₂Te ends, before relaxing and in one cell of its face, in Te, Sb at 1.7 Å"], "other_endings": ["in the same DFT with Sb₂Te ending in Sb, Sb at 1.5 Å, which ranks 0.01 J/m² behind: electron barrier 4.69 eV, hole barrier 2.04 eV, dipole +0.49 eV and work of separation 0.30 J/m², with a bare work function of 4.36 eV for Sb₂Te and Sb–O nearest across (its joined cell's furthest atom, of La, moved 0.27 Å)", "another pair of endings ties with the first, in this ranking or in the potential's alone, so its values could have come first"], "bonding": "shortest distance across 3.07 Å (Te–O, the film's atom first); contacts within 1.17 times their covalent radii and 0.7 Å of both atoms' shortest: Te–La 5.3 per nm² at 3.61–3.91 Å", "structure": {"cell_A": [[5.806, 9.691, 0.0], [-5.806, 9.691, 0.0], [0.0, 0.0, 51.84]], "symbols": "La La O O O O O O B B B B O O O O O O La La La La O O O O O O B B B B O O O O O O La La La La O O O O O O B B B B O O O O O O La La La La O O O O O O B B B B O O O O O O La La La La O O O O O O B B B B O O O O O O La La La La O O O O O O B B B B O O O O O O La La La La O O O O O O B B B B O O O O O O La La La La O O O O O O B B B B O O O O O O La La La La O O O O O O B B B B O O O O O O La La La La O O O O O O B B B B O O O O O O La La Sb Sb Sb Sb Te Sb Te Sb Te Sb Sb Sb Sb Te Sb Te Sb Te Sb Sb Sb Sb Te Sb Te Sb Te Sb Sb Sb Sb Te Sb Te Sb Te Sb Sb Sb Sb Te Sb Te Sb Te Sb Sb Sb Sb Te Sb Te Sb Te Sb Sb Sb Sb Te Sb Te Sb Te", "substrate_atoms": 200, "positions_from_the_learned_potential_A": [[-4.34, 12.14, 6.96], [1.44, 7.29, 6.96], [0.73, 4.84, 6.79], [2.17, 9.68, 6.79], [3.38, 6.13, 7.53], [-0.48, 10.97, 7.53], [-2.42, 13.36, 7.56], [-0.48, 18.2, 7.56], [-2.42, 14.6, 8.15], [-0.48, 9.75, 8.15], [2.36, 9.69, 8.13], [0.54, 4.84, 8.13], [-3.43, 10.88, 8.84], [0.53, 6.04, 8.84], [2.34, 8.51, 8.87], [0.57, 3.67, 8.87], [-0.55, 9.77, 9.54], [-2.35, 14.62, 9.54], [-1.47, 12.2, 9.63], [4.38, 7.36, 9.63], [1.51, 5.03, 11.07], [-4.41, 9.88, 11.07], [0.53, 7.42, 11.21], [-3.44, 12.27, 11.21], [3.48, 8.78, 11.76], [-0.57, 13.62, 11.76], [3.41, 6.4, 11.84], [-0.51, 11.24, 11.84], [3.39, 7.61, 12.48], [-0.49, 12.46, 12.48], [-3.39, 12.3, 12.58], [0.49, 7.46, 12.58], [-3.41, 13.52, 13.22], [0.51, 8.67, 13.22], [-3.48, 11.14, 13.3], [0.57, 6.29, 13.3], [-0.51, 12.49, 13.86], [3.41, 7.65, 13.86], [-1.49, 14.88, 13.98], [-1.41, 10.04, 13.98], [1.49, 7.72, 15.42], [1.41, 2.88, 15.42], [-5.3, 10.12, 15.54], [2.39, 5.27, 15.54], [-2.33, 11.47, 16.1], [-0.57, 16.31, 16.1], [3.41, 9.09, 16.18], [-0.51, 13.93, 16.18], [-2.42, 10.31, 16.82], [-0.49, 15.15, 16.82], [2.42, 5.3, 16.92], [-5.32, 10.15, 16.92], [2.39, 6.52, 17.56], [0.51, 1.68, 17.56], [2.33, 4.14, 17.64], [0.57, 8.99, 17.64], [-0.51, 15.19, 18.2], [-2.39, 10.34, 18.2], [4.32, 7.89, 18.32], [-1.41, 12.73, 18.32], [-4.32, 10.42, 19.76], [1.41, 5.57, 19.76], [0.51, 3.12, 19.89], [2.39, 7.96, 19.89], [-2.33, 14.16, 20.44], [5.23, 9.32, 20.44], [-2.39, 11.78, 20.52], [-0.51, 16.63, 20.52], [-2.42, 13.0, 21.16], [-0.49, 17.84, 21.16], [2.42, 8.0, 21.26], [0.49, 3.15, 21.26], [2.39, 9.21, 21.9], [0.51, 4.37, 21.9], [2.33, 6.83, 21.98], [0.57, 1.99, 21.98], [-0.53, 17.88, 22.53], [-2.37, 13.03, 22.53], [-1.51, 10.58, 22.71], [-1.39, 15.43, 22.7], [1.47, 3.41, 24.14], [1.43, 8.26, 24.14], [0.55, 5.84, 24.2], [-3.45, 10.67, 24.22], [3.48, 7.11, 24.8], [-0.58, 11.96, 24.83], [-2.38, 14.44, 24.86], [5.29, 9.59, 24.88], [3.43, 5.95, 25.55], [-0.53, 10.8, 25.58], [-3.38, 10.7, 25.63], [0.48, 5.86, 25.6], [-3.38, 11.95, 26.19], [0.49, 7.09, 26.19], [2.43, 9.48, 26.23], [0.47, 4.63, 26.2], [-0.69, 10.81, 26.93], [3.57, 5.97, 26.89], [-1.48, 13.19, 26.83], [4.38, 8.34, 26.82], [1.47, 12.14, 6.96], [-4.36, 7.29, 6.96], [0.73, 14.53, 6.79], [-3.64, 9.68, 6.79], [-2.42, 6.13, 7.53], [-0.48, 1.28, 7.53], [3.38, 13.36, 7.56], [-0.48, 8.51, 7.56], [-2.42, 4.91, 8.15], [5.33, 9.75, 8.15], [-3.45, 9.69, 8.13], [0.54, 14.53, 8.13], [2.37, 10.88, 8.84], [0.53, 15.73, 8.84], [-3.47, 8.51, 8.87], [0.57, 13.36, 8.87], [5.26, 9.77, 9.54], [-2.35, 4.93, 9.54], [-1.47, 2.51, 9.63], [-1.43, 7.36, 9.63], [1.51, 14.72, 11.07], [1.4, 9.88, 11.07], [0.53, 17.11, 11.21], [2.37, 12.27, 11.21], [-2.33, 8.78, 11.76], [-0.57, 3.93, 11.76], [-2.39, 6.4, 11.84], [-0.51, 1.55, 11.84], [-2.42, 7.61, 12.48], [-0.49, 2.77, 12.48], [2.42, 12.3, 12.58], [0.49, 17.15, 12.58], [2.39, 13.52, 13.22], [0.51, 18.37, 13.22], [2.33, 11.14, 13.3], [0.57, 15.99, 13.3], [-0.51, 2.8, 13.86], [-2.39, 7.65, 13.86], [-1.49, 5.19, 13.98], [4.39, 10.04, 13.98], [-4.32, 7.72, 15.42], [1.41, 12.57, 15.42], [0.51, 10.12, 15.54], [2.39, 14.96, 15.54], [3.48, 11.47, 16.1], [-0.57, 6.62, 16.1], [-2.39, 9.09, 16.18], [-0.51, 4.24, 16.18], [3.39, 10.31, 16.82], [-0.49, 5.46, 16.82], [2.42, 14.99, 16.92], [0.49, 10.15, 16.92], [-3.41, 6.52, 17.56], [0.51, 11.37, 17.56], [2.33, 13.83, 17.64], [-5.23, 8.99, 17.64], [-0.51, 5.49, 18.2], [3.41, 10.34, 18.2], [-1.49, 7.89, 18.32], [-1.41, 3.04, 18.32], [1.49, 10.42, 19.76], [1.41, 15.26, 19.76], [0.51, 12.81, 19.89], [-3.41, 7.96, 19.89], [-2.33, 4.47, 20.44], [-0.57, 9.32, 20.44], [3.41, 11.78, 20.52], [-0.51, 6.94, 20.52], [3.39, 13.0, 21.16], [-0.49, 8.15, 21.16], [-3.39, 8.0, 21.26], [0.49, 12.84, 21.26], [-3.41, 9.21, 21.9], [0.51, 14.06, 21.9], [-3.48, 6.83, 21.98], [0.57, 11.68, 21.98], [-0.54, 8.19, 22.53], [3.43, 13.03, 22.53], [4.3, 10.58, 22.7], [-1.4, 5.74, 22.7], [1.47, 13.11, 24.14], [-4.37, 8.26, 24.15], [0.55, 15.53, 24.22], [2.35, 10.68, 24.2], [-2.32, 7.11, 24.85], [-0.59, 2.26, 24.8], [-2.39, 4.75, 24.88], [-0.52, 9.6, 24.89], [-2.35, 5.94, 25.59], [-0.55, 1.1, 25.55], [2.42, 10.7, 25.61], [0.48, 15.55, 25.63], [2.41, 11.95, 26.18], [0.48, 16.79, 26.21], [-3.36, 9.49, 26.26], [0.47, 14.33, 26.25], [5.08, 10.82, 26.9], [-2.16, 5.95, 26.93], [-1.49, 3.49, 26.83], [-1.4, 8.35, 26.85], [0.02, 17.51, 45.05], [0.87, 15.19, 43.53], [-1.58, 15.63, 41.22], [0.09, 17.45, 39.71], [0.89, 15.17, 37.13], [-1.59, 15.62, 35.44], [0.11, 17.43, 33.47], [0.97, 15.04, 31.51], [-1.4, 15.52, 29.89], [-2.47, 5.05, 45.05], [-1.62, 2.73, 43.53], [1.73, 12.86, 41.22], [-2.39, 4.99, 39.71], [-1.59, 2.71, 37.13], [1.73, 12.85, 35.44], [-2.34, 4.97, 33.5], [-1.53, 2.73, 31.56], [1.84, 12.8, 29.79], [-0.81, 13.35, 45.05], [0.04, 11.03, 43.53], [-2.41, 11.47, 41.22], [-0.73, 13.3, 39.71], [0.07, 11.01, 37.13], [-2.42, 11.47, 35.44], [-0.71, 13.29, 33.46], [0.16, 10.91, 31.46], [-2.33, 11.39, 29.87], [2.51, 10.59, 45.05], [3.36, 8.26, 43.53], [0.9, 8.7, 41.22], [2.58, 10.53, 39.71], [3.38, 8.25, 37.13], [0.9, 8.7, 35.44], [2.61, 10.49, 33.48], [3.52, 8.2, 31.61], [0.98, 8.62, 29.8], [-1.64, 9.2, 45.05], [-0.79, 6.88, 43.53], [-3.24, 7.32, 41.22], [-1.56, 9.15, 39.71], [-0.76, 6.86, 37.13], [-3.25, 7.31, 35.44], [-1.51, 9.15, 33.47], [-0.68, 6.84, 31.5], [-3.15, 7.29, 29.86], [1.68, 6.43, 45.05], [-3.28, 13.8, 43.53], [0.07, 4.55, 41.22], [1.75, 6.38, 39.71], [-3.25, 13.78, 37.13], [0.07, 4.54, 35.44], [1.76, 6.35, 33.52], [-3.14, 13.69, 31.58], [0.16, 4.49, 29.86], [0.85, 2.28, 45.05], [-4.11, 9.65, 43.53], [5.05, 10.09, 41.22], [0.92, 2.22, 39.71], [-4.08, 9.63, 37.13], [5.05, 10.08, 35.44], [0.94, 2.23, 33.49], [-4.0, 9.52, 31.57], [5.15, 9.98, 29.94]], "relaxed_positions_A": [[-4.34, 12.14, 6.96], [1.44, 7.29, 6.96], [0.73, 4.84, 6.79], [2.17, 9.68, 6.79], [3.38, 6.13, 7.53], [-0.48, 10.97, 7.53], [-2.42, 13.36, 7.56], [-0.48, 18.2, 7.56], [-2.42, 14.6, 8.15], [-0.48, 9.75, 8.15], [2.36, 9.69, 8.13], [0.54, 4.84, 8.13], [-3.43, 10.88, 8.84], [0.53, 6.04, 8.84], [2.34, 8.51, 8.87], [0.57, 3.67, 8.87], [-0.55, 9.77, 9.54], [-2.35, 14.62, 9.54], [-1.47, 12.2, 9.63], [4.38, 7.36, 9.63], [1.51, 5.03, 11.07], [-4.41, 9.88, 11.07], [0.53, 7.42, 11.21], [-3.44, 12.27, 11.21], [3.48, 8.78, 11.76], [-0.57, 13.62, 11.76], [3.41, 6.4, 11.84], [-0.51, 11.24, 11.84], [3.39, 7.61, 12.48], [-0.49, 12.46, 12.48], [-3.39, 12.3, 12.58], [0.49, 7.46, 12.58], [-3.41, 13.52, 13.22], [0.51, 8.67, 13.22], [-3.48, 11.14, 13.3], [0.57, 6.29, 13.3], [-0.51, 12.49, 13.86], [3.41, 7.65, 13.86], [-1.49, 14.88, 13.98], [-1.41, 10.04, 13.98], [1.49, 7.72, 15.42], [1.41, 2.88, 15.42], [-5.3, 10.12, 15.54], [2.39, 5.27, 15.54], [-2.33, 11.47, 16.1], [-0.57, 16.31, 16.1], [3.41, 9.09, 16.18], [-0.51, 13.93, 16.18], [-2.42, 10.31, 16.82], [-0.49, 15.15, 16.82], [2.42, 5.3, 16.92], [-5.32, 10.15, 16.92], [2.39, 6.52, 17.56], [0.51, 1.68, 17.56], [2.33, 4.14, 17.64], [0.57, 8.99, 17.64], [-0.51, 15.19, 18.2], [-2.39, 10.34, 18.2], [4.32, 7.89, 18.32], [-1.41, 12.73, 18.32], [-4.32, 10.42, 19.76], [1.41, 5.57, 19.76], [0.51, 3.12, 19.89], [2.39, 7.96, 19.89], [-2.33, 14.16, 20.44], [5.23, 9.32, 20.44], [-2.39, 11.78, 20.52], [-0.51, 16.63, 20.52], [-2.42, 13.0, 21.16], [-0.49, 17.84, 21.16], [2.42, 8.0, 21.26], [0.49, 3.15, 21.26], [2.39, 9.21, 21.9], [0.51, 4.37, 21.9], [2.33, 6.83, 21.98], [0.57, 1.99, 21.98], [-0.52, 17.88, 22.54], [-2.38, 13.03, 22.54], [-1.51, 10.58, 22.66], [-1.39, 15.43, 22.66], [1.47, 3.4, 24.1], [1.43, 8.25, 24.1], [0.53, 5.83, 24.22], [-3.44, 10.66, 24.24], [3.48, 7.11, 24.81], [-0.58, 11.96, 24.84], [-2.39, 14.44, 24.86], [5.3, 9.59, 24.87], [3.43, 5.95, 25.55], [-0.53, 10.79, 25.58], [-3.39, 10.7, 25.63], [0.5, 5.85, 25.61], [-3.4, 11.95, 26.21], [0.51, 7.09, 26.21], [2.41, 9.49, 26.27], [0.5, 4.63, 26.24], [-0.69, 10.8, 26.93], [3.57, 5.96, 26.9], [-1.48, 13.19, 26.77], [4.38, 8.34, 26.76], [1.47, 12.14, 6.96], [-4.36, 7.29, 6.96], [0.73, 14.53, 6.79], [-3.64, 9.68, 6.79], [-2.42, 6.13, 7.53], [-0.48, 1.28, 7.53], [3.38, 13.36, 7.56], [-0.48, 8.51, 7.56], [-2.42, 4.91, 8.15], [5.33, 9.75, 8.15], [-3.45, 9.69, 8.13], [0.54, 14.53, 8.13], [2.37, 10.88, 8.84], [0.53, 15.73, 8.84], [-3.47, 8.51, 8.87], [0.57, 13.36, 8.87], [5.26, 9.77, 9.54], [-2.35, 4.93, 9.54], [-1.47, 2.51, 9.63], [-1.43, 7.36, 9.63], [1.51, 14.72, 11.07], [1.4, 9.88, 11.07], [0.53, 17.11, 11.21], [2.37, 12.27, 11.21], [-2.33, 8.78, 11.76], [-0.57, 3.93, 11.76], [-2.39, 6.4, 11.84], [-0.51, 1.55, 11.84], [-2.42, 7.61, 12.48], [-0.49, 2.77, 12.48], [2.42, 12.3, 12.58], [0.49, 17.15, 12.58], [2.39, 13.52, 13.22], [0.51, 18.37, 13.22], [2.33, 11.14, 13.3], [0.57, 15.99, 13.3], [-0.51, 2.8, 13.86], [-2.39, 7.65, 13.86], [-1.49, 5.19, 13.98], [4.39, 10.04, 13.98], [-4.32, 7.72, 15.42], [1.41, 12.57, 15.42], [0.51, 10.12, 15.54], [2.39, 14.96, 15.54], [3.48, 11.47, 16.1], [-0.57, 6.62, 16.1], [-2.39, 9.09, 16.18], [-0.51, 4.24, 16.18], [3.39, 10.31, 16.82], [-0.49, 5.46, 16.82], [2.42, 14.99, 16.92], [0.49, 10.15, 16.92], [-3.41, 6.52, 17.56], [0.51, 11.37, 17.56], [2.33, 13.83, 17.64], [-5.23, 8.99, 17.64], [-0.51, 5.49, 18.2], [3.41, 10.34, 18.2], [-1.49, 7.89, 18.32], [-1.41, 3.04, 18.32], [1.49, 10.42, 19.76], [1.41, 15.26, 19.76], [0.51, 12.81, 19.89], [-3.41, 7.96, 19.89], [-2.33, 4.47, 20.44], [-0.57, 9.32, 20.44], [3.41, 11.78, 20.52], [-0.51, 6.94, 20.52], [3.39, 13.0, 21.16], [-0.49, 8.15, 21.16], [-3.39, 8.0, 21.26], [0.49, 12.84, 21.26], [-3.41, 9.21, 21.9], [0.51, 14.06, 21.9], [-3.48, 6.83, 21.98], [0.57, 11.68, 21.98], [-0.53, 8.19, 22.54], [3.43, 13.03, 22.54], [4.3, 10.58, 22.66], [-1.39, 5.73, 22.66], [1.47, 13.1, 24.11], [-4.37, 8.25, 24.12], [0.53, 15.52, 24.24], [2.37, 10.67, 24.23], [-2.32, 7.11, 24.85], [-0.59, 2.26, 24.81], [-2.4, 4.76, 24.88], [-0.51, 9.6, 24.88], [-2.36, 5.94, 25.58], [-0.54, 1.1, 25.56], [2.4, 10.7, 25.63], [0.49, 15.55, 25.64], [2.39, 11.94, 26.21], [0.5, 16.79, 26.22], [-3.38, 9.49, 26.28], [0.49, 14.34, 26.28], [5.09, 10.81, 26.91], [-2.17, 5.94, 26.93], [-1.48, 3.5, 26.76], [-1.4, 8.35, 26.78], [0.02, 17.46, 45.02], [0.88, 15.14, 43.5], [-1.58, 15.58, 41.19], [0.1, 17.4, 39.68], [0.9, 15.12, 37.1], [-1.58, 15.57, 35.4], [0.11, 17.38, 33.44], [0.98, 14.99, 31.46], [-1.43, 15.48, 29.85], [-2.46, 5.0, 45.02], [-1.61, 2.68, 43.5], [1.74, 12.81, 41.19], [-2.39, 4.94, 39.68], [-1.59, 2.66, 37.1], [1.74, 12.8, 35.4], [-2.35, 4.93, 33.47], [-1.5, 2.67, 31.51], [1.81, 12.75, 29.72], [-0.81, 13.3, 45.02], [0.05, 10.98, 43.5], [-2.41, 11.42, 41.19], [-0.73, 13.25, 39.68], [0.07, 10.96, 37.1], [-2.41, 11.42, 35.4], [-0.7, 13.23, 33.44], [0.16, 10.87, 31.37], [-2.36, 11.34, 29.81], [2.51, 10.54, 45.02], [3.37, 8.21, 43.5], [0.91, 8.65, 41.19], [2.59, 10.48, 39.68], [3.39, 8.2, 37.1], [0.91, 8.65, 35.4], [2.6, 10.47, 33.44], [3.54, 8.16, 31.57], [0.98, 8.58, 29.72], [-1.64, 9.15, 45.02], [-0.78, 6.83, 43.5], [-3.24, 7.27, 41.19], [-1.56, 9.1, 39.68], [-0.76, 6.81, 37.1], [-3.24, 7.26, 35.4], [-1.52, 9.09, 33.45], [-0.67, 6.79, 31.42], [-3.2, 7.22, 29.78], [1.68, 6.38, 45.02], [-3.27, 13.75, 43.5], [0.08, 4.5, 41.19], [1.76, 6.33, 39.68], [-3.25, 13.73, 37.1], [0.08, 4.49, 35.4], [1.76, 6.31, 33.47], [-3.12, 13.65, 31.54], [0.19, 4.45, 29.81], [0.85, 2.23, 45.02], [-4.1, 9.6, 43.5], [5.06, 10.04, 41.19], [0.93, 2.17, 39.68], [-4.08, 9.58, 37.1], [5.05, 10.03, 35.4], [0.93, 2.17, 33.46], [-3.98, 9.46, 31.51], [5.16, 9.96, 29.89]], "largest_force_eV_per_A": 0.054}, "notes_on_the_results": {"warnings": ["Sb₂Te has few states at its Fermi level, which its faces, strain or doping can therefore move, and it's calculated without spin–orbit coupling. On this k-mesh its slab shows a gap of 0.12 eV, within which that level is unsure, and the standard errors allow half of it."]}, "run_times": ["structure search with the learned potential PET-MAD and D3 (263 atoms): 641 s on 16 vCPUs (AMD EPYC).", "r²SCAN+rVV10 potentials and edges of a bulk crystal in our DFT code (20 atoms): 9 s on 16 vCPUs (AMD EPYC).", "HSE06 band edges of a bulk crystal in our DFT code (20 atoms): 14 s on 16 vCPUs (AMD EPYC).", "r²SCAN+rVV10 relaxation of a slab in our DFT code, 5 runs (63 to 263 atoms): 86 to 3,580 s each on 16 vCPUs (Intel Xeon).", "r²SCAN+rVV10 single point of a slab in our DFT code, 2 runs (263 atoms): 741 to 1,104 s each on 60 vCPUs (Intel Xeon).", "r²SCAN+rVV10 single point of a slab in our DFT code, 3 runs (63 to 200 atoms): 158 to 437 s each on 16 vCPUs (Intel Xeon)."]}